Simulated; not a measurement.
{"subject": "Segregation of Mg to the Σ11 (113)[1-10] symmetric tilt boundary of Rh (fcc)", "series": ["Guests at the Σ11 (113)[1-10] symmetric tilt boundary of Rh (fcc), in which the guest changes", "Mg at the grain boundaries of Rh (fcc), in which the boundary changes", "Mg at the Σ11 (113)[1-10] symmetric tilt boundary of fcc metals, in which the host changes"], "method": "Plane-wave PAW r²SCAN, at a cutoff of 450 eV, with no spin–orbit coupling, zero-point energy or entropy. The periodic cell has 168 sites and one guest for every 0.84 nm² of the boundary, 8.9 Å from its images. Its size is fixed, and its second boundary, whose atoms are held, is 13.9 Å away. The learned potential PET-MAD proposed forms at the boundary from 19 starts. r²SCAN relaxed 4 of those forms, mostly the likeliest to be lowest. The perfect crystal, in a cell of 108 sites, was searched likewise. The starts had the guest both on sites and in holes, and an atom that it replaces goes to the perfect crystal. A guest beside a vacancy wasn't tried, and a large one may lie lower there. Relaxations ran to 0.015 eV/Å, looser than the program's default, on 5 k-points with a Gaussian smearing of 0.25 eV. Each energy is a single point on 24 k-points, at a smearing of 0.15 eV, with a search for lower electronic states, extrapolated to no smearing. In those the program solves a few k-points and interpolates to the rest, which isn't its default, and the search's trials take a coarser mesh. The other cells' meshes are about as dense. The other methods are such single points on r²SCAN's lowest structures, scaled to their own volume of Rh: PBEsol (360 eV, lengths × 0.9943) and RPBE (360 eV, lengths × 1.0142). Neighbours are an element's atoms up to 1.25 times as far as its nearest. A segregation energy is a form's energy less that of the guest's lowest form in the perfect crystal, so a negative one means that the boundary binds it. Whether the guest would dissolve or precipitate isn't tested.", "known_errors": "In our tests on 14 cases in metals, twice the area moved the lowest segregation energy by 0.04 eV on average (6% of the mean size, and at most 0.20 eV), and the change in the work of separation by 0.05 eV on average (5% of the mean size, and at most 0.39 eV). Harder searches on other potentials found a form over 0.05 eV lower, in the bulk or at the boundary, in none of 40 random cases, and on the faces in 1 of 40.", "lab_check": "This sort missed its lab check, of segregation energies in metals. Differences between guests' enthalpies in one metal were off by 0.43 eV, or 139% of their measured size. The median of three of our higher-energy boundaries stood for a polycrystal. Ours is the lowest site's energy at 0 K, while a measurement is made hot, and averages over many sites.", "clean_boundary": {"method": "r²SCAN", "crystal": "fcc", "sigma": 11, "disorientation_deg": 50.48, "energy_J_m2": 0.515, "excess_volume_A": 0.12, "work_of_separation_J_m2": 4.86, "roomiest_hole_radius_A": 2.05, "roomiest_hole_radius_in_the_bulk_A": 1.9, "repeat_in_coincidence_cells": 1, "found_by": "A search of 3,020 trials on interatomic potentials, ranked by the learned PET-MAD, varied the grains' slide, the boundary's number of atoms and its repeat, at the crystal's composition. r²SCAN relaxed the lowest candidates, and this is the lowest of those that ended soundly, or the simplest that ties with it."}, "in_the_perfect_crystal": [{"form": "in place of Rh", "r²SCAN": {"site_without_the_guest": {"neighbours": "12 Rh at a mean 2.69 Å", "Voronoi_volume_A3": 13.7}, "guest_to_neighbours_A": {"Rh": [2.7, 2.7, 2.7, 2.7, 2.7, 2.7, 2.7, 2.7, 2.7, 2.7, 2.7, 2.7]}, "guest_Voronoi_volume_A3": 14.0, "largest_move_of_the_host_A": 0.02, "guest_Bader_charge_e": 1.62}}], "at_the_boundary": [{"form": "in place of Rh, on the plane (the roomiest site)", "such_places_per_nm2": 8.35, "r²SCAN": {"site_without_the_guest": {"neighbours": "12 Rh at a mean 2.73 Å", "Voronoi_volume_A3": 14.5}, "guest_to_neighbours_A": {"Rh": [2.72, 2.72, 2.73, 2.73, 2.73, 2.73, 2.73, 2.73, 2.8, 2.8, 2.8, 2.8]}, "guest_Voronoi_volume_A3": 14.9, "largest_move_of_the_host_A": 0.05, "guest_Bader_charge_e": 1.61, "segregation_energy_eV": -0.2}}, {"form": "in place of Rh, 1.3 Å from the plane", "such_places_per_nm2": 16.7, "r²SCAN": {"site_without_the_guest": {"neighbours": "11 Rh at a mean 2.67 Å", "Voronoi_volume_A3": 14.1}, "guest_to_neighbours_A": {"Rh": [2.53, 2.68, 2.68, 2.69, 2.69, 2.69, 2.72, 2.72, 2.74, 2.75, 2.75]}, "guest_Voronoi_volume_A3": 14.5, "largest_move_of_the_host_A": 0.05, "guest_Bader_charge_e": 1.61, "segregation_energy_eV": -0.11}}, {"form": "in place of Rh, 3.5 Å from the plane (the tightest site)", "such_places_per_nm2": 16.7, "r²SCAN": {"site_without_the_guest": {"neighbours": "12 Rh at a mean 2.68 Å", "Voronoi_volume_A3": 13.6}, "guest_to_neighbours_A": {"Rh": [2.67, 2.67, 2.69, 2.69, 2.69, 2.7, 2.7, 2.71, 2.71, 2.72, 2.72, 2.73]}, "guest_Voronoi_volume_A3": 13.9, "largest_move_of_the_host_A": 0.03, "guest_Bader_charge_e": 1.61, "segregation_energy_eV": 0.0}}, {"form": "in place of Rh, 2.3 Å from the plane", "such_places_per_nm2": 16.7, "r²SCAN": {"site_without_the_guest": {"neighbours": "12 Rh at a mean 2.69 Å", "Voronoi_volume_A3": 13.8}, "guest_to_neighbours_A": {"Rh": [2.66, 2.67, 2.67, 2.7, 2.7, 2.7, 2.7, 2.73, 2.73, 2.73, 2.74, 2.74]}, "guest_Voronoi_volume_A3": 14.0, "largest_move_of_the_host_A": 0.04, "guest_Bader_charge_e": 1.61, "segregation_energy_eV": 0.03}}], "lowest_form": {"segregation_energy_eV": {"r²SCAN": -0.2, "PBEsol": -0.23, "RPBE": -0.21}, "agreement": "The methods agree on the sign. In r²SCAN, PBEsol and RPBE the boundary binds the guest. They span 0.03 eV, or 13% of the largest."}, "cohesion": {"method": "The cell is parted at the weakest cut that was found for the clean boundary (others may be as weak) by 13 Å of vacuum, with a dipole correction, and relaxed. The change in the work of separation is the guest's energy on the faces less that in its lowest form at the boundary (Rice and Wang's measure), so a positive one strengthens it and a negative one embrittles it. This is ideal brittle parting, with no plasticity, and it matters only as far as the guest gathers there. r²SCAN relaxed 3 of the potential's forms on the faces.", "lab_check": "This sort passed its lab check, of the sign of a guest's effect on cohesion in metals. Most of those measurements are loose, and the size of the change is unchecked.", "with_the_guest_in_its_lowest_form_on_or_just_under_either_face": {"form": "added, 1.3 Å beyond the outermost plane of a face", "r²SCAN": {"guest_to_neighbours_A": {"Rh": [2.65, 2.65, 2.73, 2.73, 2.75]}, "largest_move_of_the_host_A": 0.06, "guest_Bader_charge_e": 1.41, "change_in_work_function_eV": -0.51, "segregation_energy_eV": -0.89}, "change_in_work_of_separation_eV_per_guest": {"r²SCAN": -0.69, "PBEsol": -0.91, "RPBE": -0.47}, "at_this_coverage": {"r²SCAN": {"J_m2": -0.13, "percent_of_the_clean_work": -2.7}}, "agreement": "The methods agree on the sign. In r²SCAN, PBEsol and RPBE it lowers the work of separation of the boundary. They span 0.44 eV, or 48% of the largest."}, "with_the_guest_left_where_that_cut_finds_it": {"form": "in place of Rh, 0.3 Å beyond the outermost plane of a face", "r²SCAN": {"site_without_the_guest": {"neighbours": "7 Rh at a mean 2.63 Å"}, "guest_to_neighbours_A": {"Rh": [2.75, 2.76, 2.76, 2.77, 2.77, 2.77, 2.77]}, "largest_move_of_the_host_A": 0.08, "guest_Bader_charge_e": 1.49, "change_in_work_function_eV": -0.27, "segregation_energy_eV": -0.83}, "change_in_work_of_separation_eV_per_guest": {"r²SCAN": -0.63, "PBEsol": -0.84, "RPBE": -0.47}, "at_this_coverage": {"r²SCAN": {"J_m2": -0.12, "percent_of_the_clean_work": -2.5}}, "agreement": "The methods agree on the sign. In r²SCAN, PBEsol and RPBE it lowers the work of this parting, which isn't the easiest. They span 0.37 eV, or 44% of the largest."}}, "structure": {"about": "The lowest form at the boundary, relaxed in r²SCAN, in Å, from the guest outwards. The boundary is normal to z.", "cell": [[9.406, 4.457, 0.0], [0.0, 8.913, 0.0], [0.0, 0.0, 27.75]], "atoms": "Mg 0.00 0.00 0.00; Rh 0.00 -2.40 -1.27; Rh 0.00 -2.40 1.27; Rh -1.35 -0.35 2.34; Rh -1.35 -0.35 -2.34; Rh 1.35 -0.35 2.34; Rh 1.35 -0.35 -2.34; Rh 2.73 0.08 0.00; Rh -2.73 0.08 0.00; Rh -1.34 2.10 -1.26; Rh -1.34 2.10 1.27; Rh 1.34 2.10 1.27; Rh 1.34 2.10 -1.26; Rh -2.67 -2.35 -1.26; Rh -2.67 -2.35 1.27; Rh 2.67 -2.35 -1.26; Rh 2.67 -2.35 1.27; Rh 0.00 1.66 -3.50; Rh 0.00 1.66 3.50; Rh -1.36 -4.40 0.00; Rh -4.02 -0.34 -2.33; Rh -4.02 -0.34 2.33; Rh 4.03 -0.34 -2.33; Rh 4.03 -0.34 2.33; Rh -1.34 -2.78 -3.51; Rh -1.34 -2.78 3.51; Rh 1.34 -2.78 -3.51; Rh 1.34 -2.78 3.51; Rh 0.00 4.08 -2.34; Rh 0.00 4.08 2.34; Rh 1.35 4.51 0.00; Rh 0.00 -0.75 -4.65; Rh 0.00 -0.75 4.65; Rh -4.03 2.09 -1.27; Rh 4.03 2.09 1.27; Rh -4.03 2.09 1.27; Rh 4.03 2.09 -1.27; Rh -2.69 1.68 -3.51; Rh -2.69 1.67 3.51; Rh 2.69 1.68 -3.50; Rh 2.69 1.67 3.51; Rh -2.69 -0.75 -4.66; Rh -2.69 -0.75 4.66; Rh 2.70 -0.75 -4.66; Rh 2.70 -0.75 4.66; Rh 2.69 4.12 -2.34; Rh 2.70 4.12 2.34; Rh -4.02 -4.40 0.00; Rh -2.69 -4.79 2.34; Rh -2.69 -4.79 -2.34; Rh -4.02 -2.79 -3.50; Rh -4.02 -2.79 3.50; Rh 4.02 4.52 0.00; Rh -1.34 1.27 -5.79; Rh 1.35 1.27 -5.79; Rh -1.34 1.27 5.79; Rh 1.35 1.27 5.79; Rh -1.34 3.70 4.65; Rh -1.34 3.70 -4.65; Rh 1.35 3.70 -4.65; Rh 1.35 3.70 4.65; Rh 0.00 -3.19 -5.79; Rh 0.00 -3.19 5.79; Rh -2.68 -3.19 -5.80; Rh -2.68 -3.19 5.80; Rh -1.34 -1.16 -6.94; Rh 1.34 -1.16 -6.94; Rh -1.34 -1.16 6.94; Rh 1.34 -1.16 6.94; Rh -4.03 1.27 -5.79; Rh -4.03 1.27 5.79; Rh 4.04 1.27 -5.79; Rh 4.04 1.27 5.79; Rh 4.03 3.70 -4.65; Rh 4.03 3.70 4.65; Rh 0.00 3.29 -6.94; Rh 0.00 3.29 6.94; Rh -4.03 -5.21 -4.65; Rh -4.03 -5.21 4.65; Rh -4.03 -1.16 -6.94; Rh -4.03 -1.16 6.94; Rh 4.03 -1.16 -6.94; Rh 4.03 -1.16 6.94; Rh 4.03 6.13 -3.50; Rh 4.03 6.13 3.50; Rh 0.00 0.86 -8.08; Rh 0.00 0.86 8.09; Rh 2.69 3.29 -6.94; Rh 2.69 3.29 6.94; Rh -2.69 0.86 -8.09; Rh 2.69 0.86 -8.09; Rh -2.69 0.86 8.09; Rh 2.69 0.86 8.09; Rh 2.69 5.73 -5.80; Rh 2.69 5.73 5.80; Rh -1.34 -3.59 -8.09; Rh 1.34 -3.59 -8.09; Rh -1.34 -3.60 8.09; Rh 1.34 -3.60 8.09; Rh -2.69 -5.62 -6.94; Rh -2.69 -5.62 6.94; Rh 0.00 -1.57 -9.23; Rh 0.00 -1.57 9.23; Rh -4.03 -3.59 -8.09; Rh -4.03 -3.59 8.09; Rh -2.69 -1.57 -9.23; Rh -2.69 -1.57 9.23; Rh 2.69 -1.57 -9.23; Rh 2.69 -1.57 9.23; Rh -1.34 2.89 -9.23; Rh 1.35 2.89 -9.23; Rh -1.34 2.89 9.23; Rh 1.35 2.89 9.23; Rh -1.34 0.46 -10.37; Rh 1.35 0.46 -10.37; Rh -1.34 0.46 10.37; Rh 1.35 0.46 10.37; Rh 4.03 2.89 -9.23; Rh 4.03 2.89 9.23; Rh 4.03 5.32 -8.09; Rh 4.03 5.32 8.09; Rh 0.00 -3.99 -10.37; Rh 0.00 -3.99 10.37; Rh -4.03 0.46 -10.37; Rh -4.03 0.46 10.37; Rh 4.03 0.46 -10.37; Rh 4.03 0.46 10.37; Rh -2.69 -3.99 -10.37; Rh -2.69 -3.99 10.37; Rh -4.03 -6.03 -9.23; Rh -4.03 -6.02 9.23; Rh 2.69 4.92 -10.37; Rh 2.69 4.92 10.37; Rh -1.34 -1.97 -11.55; Rh 1.35 -1.97 -11.55; Rh -1.34 -1.98 11.55; Rh 1.35 -1.97 11.55; Rh 0.00 2.48 -11.55; Rh 0.00 2.48 11.55; Rh -2.68 2.48 -11.55; Rh 2.69 2.48 -11.55; Rh -2.69 2.48 11.55; Rh 2.69 2.48 11.55; Rh -4.03 -1.97 -11.55; Rh 4.03 -1.97 -11.55; Rh -4.03 -1.97 11.55; Rh 4.03 -1.97 11.55; Rh 0.00 0.04 -12.61; Rh 0.00 0.04 12.61; Rh -2.68 0.04 -12.61; Rh 2.69 0.04 -12.61; Rh -2.68 0.04 12.61; Rh 2.69 0.04 12.61; Rh -1.34 -4.41 -12.61; Rh -1.34 -4.41 12.61; Rh 1.35 4.50 -12.61; Rh 1.35 4.50 12.61; Rh -4.03 -4.41 -12.61; Rh -4.03 -4.41 12.61; Rh 4.04 4.50 -12.61; Rh 4.04 4.50 12.61; Rh 0.00 -2.38 -13.87; Rh -1.34 2.07 -13.87; Rh 1.35 2.07 -13.87; Rh -2.68 -2.38 -13.87; Rh 2.69 -2.38 -13.87; Rh -4.03 2.07 -13.87; Rh 4.04 2.07 -13.87"}, "run_times": ["relaxations with the learned potential PET-MAD, which propose the guest's sites, 3 runs (108 to 168 atoms): 161 to 255 s each on 16 vCPUs (AMD EPYC).", "r²SCAN relaxation, 3 runs (108 to 109 atoms): 100 to 265 s each on 8 vCPUs (AMD EPYC).", "r²SCAN single point, with a search for lower electronic states, in the DFT code, 7 runs (108 to 169 atoms): 33 to 260 s each on one H200.", "r²SCAN single point, with a search for lower electronic states, in the DFT code (108 atoms): 465 s on 16 vCPUs (AMD EPYC).", "PBEsol stresses of the perfect crystal, for its lattice, in the DFT code (1 atoms): 6 s on 16 vCPUs (AMD EPYC).", "PBEsol single point, with a search for lower electronic states, in the DFT code, 2 runs (108 atoms): 144 to 258 s each on 8 vCPUs (AMD EPYC).", "RPBE stresses of the perfect crystal, for its lattice, in the DFT code (1 atoms): 5 s on 16 vCPUs (AMD EPYC).", "RPBE single point, with a search for lower electronic states, in the DFT code, 2 runs (108 atoms): 247 to 452 s each on 8 vCPUs (AMD EPYC).", "r²SCAN relaxation, 8 runs (168 atoms): 10 to 23 s each on one H200.", "r²SCAN single point, with a search for lower electronic states, in the DFT code, 2 runs (168 atoms): 72 to 313 s each on one H100.", "PBEsol single point, with a search for lower electronic states, in the DFT code (168 atoms): 978 s on 16 vCPUs (AMD EPYC).", "PBEsol single point, with a search for lower electronic states, in the DFT code (168 atoms): 33 s on one H100.", "RPBE single point, with a search for lower electronic states, in the DFT code (168 atoms): 1,060 s on 16 vCPUs (AMD EPYC).", "RPBE single point, with a search for lower electronic states, in the DFT code, 2 runs (168 atoms): 42 to 52 s each on one H100.", "r²SCAN relaxation, 3 runs (168 to 169 atoms): 659 to 1,105 s each on 16 vCPUs (AMD EPYC, Intel Xeon).", "PBEsol single point, with a search for lower electronic states, in the DFT code, 3 runs (168 to 169 atoms): 37 to 47 s each on one H200.", "RPBE single point, with a search for lower electronic states, in the DFT code, 2 runs (168 to 169 atoms): 47 to 53 s each on one H200."]}